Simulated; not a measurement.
{"property": "local vibrational modes of a defect", "host": "rhombohedral LaAlO₃", "formula": "LaAlO3", "defect": "Si on a site of Al paired with Sr on a site of La", "symbol": "Si_Al–Sr_La", "charge": "0", "space_group_of_the_host": "R-3c", "series": ["Local modes of Si on a site of Al paired with another defect, in rhombohedral LaAlO₃", "Local modes of Si_Al–Sr_La in rhombohedral LaAlO₃, by charge", "Local modes of Si_Al–Sr_La(0) across hosts"], "method": "Every value is calculated by DFT, and not measured, in the plane-wave PAW program VASP 6.6.1, and is in the meta-GGA r²SCAN unless it's under another method's name. The cell has 80 sites, on the lattice of r²SCAN in our DFT code, with one mean-value k-point, a cutoff of 500 eV and the PAW files Al, La_GW, O_GW_new, Si and Sr_sv_GW. Each run began with a rough one in PBEsol. The form and spin that it starts from were the lowest at this charge in HSE06, in a search of many sites, shapes and spins in our DFT code, on an earlier build, in which this charge is stable for some Fermi levels. That leaves out states whose carrier spreads into the host's bands. Such a search misses a lower form in about 4% of cases. r²SCAN relaxed that start, and moved the light atom (Si#1) by ±0.02 Å along three axes. The other force constants began as the perfect supercell's in r²SCAN, with guessed springs for new bonds. Those that a local mode needs were then calculated, by further moves along it, until at least 95% of it lay along calculated moves. That analysis is by our own code. To compare methods, the screened hybrid HSE06 and the GGAs PBEsol and RPBE were each set to relax the defect in that cell, and to move one light atom there along its stiffest axis. All keep that one lattice. Each method's own would change its values. There is no dispersion term, spin–orbit coupling, temperature or zero-point expansion of the lattice.", "lab_check": "For modes of heavier atoms, r²SCAN passed a check against 45 measured lines in semiconductors, with none in an oxide. It found no mode for one. Its harmonic values of the rest were 2.0% off on average and 9% at worst, and its changes between defects in one host were 8% off, with the right sign in 269 of the 270 that were over 3%. HSE06 was about 2% off, and PBEsol and RPBE 3 to 4% too low. Over both H and heavier atoms, 45 isotope shifts were 4.6% off. Most of the measured lines were read in abstracts, reviews and tables, and no mode in a gap of the host's bands was among them.", "known_error": "In 95 defects in oxides, nitrides and other crystals with wide gaps, a cell of about twice this size changed local modes by 0.5% on average and 2.6% at most, but for one that relaxed otherwise. A 2×2×2 k-mesh changed those of about 120 defects by 0.2% on average and 3% at most. Harder PAW files at 950 eV changed 115 defects' modes by 0.5% on average and 7% at most. Moving every atom changed three defects' by at most 0.2%. A mode near a band's edge can count as local in one cell and not in another, and one can be missed if it's weakly localised, above all in a gap, or if it lies mostly on a displaced neighbour. Under 1,000 cm⁻¹ HSE06's values, which come from its forces, are now and then rough. ", "definitions": "A local mode here lies outside the perfect crystal's phonon bands (over 1% above their top, or in a gap and 2.5% clear of them), and has at least 30% of its kinetic energy on the light atoms and their neighbours. The defect's other atoms may have modes of their own, which are given apart, and only where they were calculated and lie over 2% above the bands. The point group is that of the atoms within about 3 Å of the defect, to 0.05 Å. Modes that it makes degenerate are given as one, at their mean, since the cell's shape and its k-points can split them, and can lower the point group too. Wavenumbers are harmonic unless they're called anharmonic, and are for each element's commonest isotope. Whether a mode shows in infrared absorption or Raman scattering isn't calculated. A light atom's force constants and own wavenumbers are with every other atom held, along its three principal axes, and aren't lines of a spectrum. Its quartiles are those of the wavenumbers among which its kinetic energy along that axis is shared once all atoms move. Inside the host's bands these are rough, since they rest mostly on the perfect crystal's force constants, and are no sharp lines. A small v is a vacancy.", "notes": ["In its shape's description a list of an atom's neighbours stops at twelve, so more can lie within its range of lengths."], "structure_in_r²SCAN": {"shape": "One Si lies on a 6-fold site of Al, with 6 O at 1.80 to 1.82 Å. One Sr lies on a 12-fold site of La, with 12 O at 2.59 to 2.85 Å. Those two atoms are 3.29 Å apart.", "point_group": "C1", "atoms_Å": {"Si#1": "0.000 0.000 0.000", "O#2": "-1.313 -0.643 1.049", "O#3": "-1.196 0.712 -1.153", "O#4": "0.069 1.548 0.932", "O#5": "1.230 -0.724 1.131", "O#6": "1.355 0.598 -1.063", "O#7": "-0.021 -1.558 -0.947", "Sr#8": "-2.689 1.558 1.090"}, "largest_force_left_eV/Å": 0.01}, "electrons_in_r²SCAN": {"net_spin_μB": 0, "least_gap_within_one_spin_at_the_k_point_eV": 4.82, "energies_of_other_net_spins_above_it_unrelaxed_eV": {"2 μB": 4.84}}, "top_of_the_host's_phonon_bands_in_r²SCAN": "767 cm⁻¹, from the force constants of a perfect cell of 160 sites. Those lack the long-range field of the longest longitudinal optical waves, which may lie higher, or in a gap. Without that field a gap among the optical bands can also close, and a mode in it then isn't listed.", "local_modes": "In r²SCAN none was found about Si#1, whose motion is shared among the host's own modes, or only weakly localised.", "light_atoms_in_r²SCAN": [{"atom": "Si#1", "neighbours_Å": {"O#2": 1.8, "O#3": 1.808, "O#4": 1.809, "O#5": 1.821, "O#6": 1.823, "O#7": 1.824}, "principal_axes": [{"axis": "-0.30 -0.63 0.72", "force_constant_eV/Å²": 24.7, "own_wavenumber_cm⁻¹": 490, "quartiles_cm⁻¹": [360, 480, 550]}, {"axis": "0.68 0.39 0.62", "force_constant_eV/Å²": 24.2, "own_wavenumber_cm⁻¹": 485, "quartiles_cm⁻¹": [360, 480, 550]}, {"axis": "0.67 -0.68 -0.31", "force_constant_eV/Å²": 23.5, "own_wavenumber_cm⁻¹": 478, "quartiles_cm⁻¹": [360, 480, 550]}]}], "own_wavenumber_of_Si#1_along_its_stiffest_axis": {"by_method_cm⁻¹": {"r²SCAN": 490, "HSE06": 495, "PBEsol": 481, "RPBE": 481, "r²SCAN with harder PAW files at 950 eV": 492}, "methods'_range_as_%_of_their_mean": 2.9}, "bonds_by_method_Å": {"mean from Si#1 to O#2, O#3, O#4, O#5, O#6 and O#7": {"r²SCAN": 1.814, "HSE06": 1.812, "PBEsol": 1.819, "RPBE": 1.82, "r²SCAN with harder PAW files at 950 eV": 1.815}}, "host_crystal": {"primitive_cell_Å": ["-2.6844 1.5498 4.3704", "-2.6844 -1.5498 -4.3704", "0.0000 -3.0997 4.3704"], "supercell_matrices": {"80 sites": [[0, 0, 2], [2, 0, 0], [0, 2, 0]]}}, "run_times": ["r²SCAN relaxation, force constants and local modes, in VASP, in the small cell (80 atoms): 5,333 s on 16 vCPUs (AMD EPYC).", "HSE06 relaxation and displacements, in VASP, in the small cell (80 atoms): 2,391 s on 32 vCPUs (AMD EPYC).", "PBEsol relaxation and displacements, in VASP, in the small cell (80 atoms): 1,190 s on 16 vCPUs (AMD EPYC).", "RPBE relaxation and displacements, in VASP, in the small cell (80 atoms): 612 s on 16 vCPUs (Intel Xeon).", "r²SCAN relaxation and displacements, in VASP, in the small cell, with harder PAW files at 950 eV (80 atoms): 4,343 s on 16 vCPUs (AMD EPYC).", "r²SCAN single point at another spin, in VASP, in the small cell (80 atoms): 300 s on 16 vCPUs (Intel Xeon)."]}